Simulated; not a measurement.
{"material": "Cmc2₁ Ag₅SbS₄(010) on R-3m Bi₂Te₃(0001)", "family": "junctions of semiconductors and insulators", "design": {"substrate": "Bi2Te3", "film": "Ag5SbS4", "fit": 1}, "method": "One abrupt interface between two stoichiometric slabs in vacuum, at 0 K, with the film strained to the substrate. Indices are on the axes of each space group's standard setting. Each crystal was relaxed beforehand in r²SCAN+rVV10 in VASP. The learned potential PET-MAD ranked its faces and endings, and with D3 chose the arrangement, and but for magnetic metals and some other magnets set the film's thinning and inner displacements and each slab's far face, which DFT holds as they are. r²SCAN+rVV10 in our DFT code (PAW, 480 eV, dipole correction) relaxed up to 6 Å on each side of the interface, and the same atoms of each slab alone, for up to three pairs of endings. The values are those of the pair with the highest work of separation less the cost of its two cuts, which is the potential's less what the bare slabs gain in DFT. Band edges are those of the unstrained bulk crystals in HSE06, plus any spin–orbit shift, lined up by the atoms' potentials in each slab's middle, and followed to the interface along any field there. The spin–orbit shifts of Bi₂Te₃ are HSE06's own, on that build. They're how far the whole zone's edges move, against the mean potential, when the coupling is turned on. The spin–orbit shifts of Ag₅SbS₄ are from r²SCAN in VASP.", "check_against_measurements": {"summary": "The valence offsets were compared with published measurements on 103 pairs, whatever face was measured, and the conduction offsets on 40, many of them derived from measured gaps. They were 0.91 and 0.93 eV off (root mean square). Half of the valence offsets were within 0.38 eV, but 19 missed by over 1 eV, and the worst by 3.9 eV. Sorted afterwards, those with a face that is said to be made neutral by a partly filled plane, or with a warning of a field, did no better than predicting no change, and those with a gap of over 6 eV were about 1.2 eV off. The work and the dipole are unchecked. About a fifth of the library was added after this comparison: most of its magnets, ordered alloys and semimetals, every crystal of over 24 atoms, and those with Pr, Nd or a noble gas.", "properties": {"valence offset": {"bar": "missed, with a mean error in a change of 0.92 eV, against a bar of 0.35 and 1.76 for predicting no change", "least_change_taken_as_resolved": "0.95 eV"}, "conduction offset": {"bar": "missed, with a mean error in a change of 0.70 eV, against a bar of 0.35 and 1.42 for predicting no change", "least_change_taken_as_resolved": "0.95 eV"}}}, "known_limit": "Our DFT code often warns that a k-mesh, which is shifted off Γ, lacks the crystal's symmetry. For 107 bulk crystals with that warning, the HSE06 gaps were within 0.1 eV of VASP's. Its effect on the slabs is untested.", "warnings": ["Nothing tests how far the two crystals would react in time, or whether this interface could be grown. Other faces, endings or oxygen contents can give very different values."], "caution": "Some of these results are doubtful; see the notes after them.", "substrate": {"formula": "Bi2Te3", "space_group": "R-3m", "lattice_lengths_A": [4.393, 4.393, 31.582], "face": "(0001)", "cells_in_the_ending": 1, "outer_planes_before_relaxing": "Te, Bi at 1.7 Å", "on_the_relaxed_bare_face": "each element's outermost atom lies at a depth of 0.0 Å for Te and 1.7 Å for Bi", "hse06_gap_eV": 0.08, "r2scan_rvv10_gap_without_spin_orbit_coupling_eV": 0.72, "spin_orbit_coupling_included": true, "bare_ionisation_energy_eV": 5.29, "bare_electron_affinity_eV": 5.21}, "film": {"formula": "Ag5SbS4", "space_group": "Cmc2_1", "lattice_lengths_A": [7.787, 12.319, 8.581], "face": "(010)", "cells_in_the_ending": 1, "outer_planes_before_relaxing": "S₂, Sb at 0.8 Å, Ag₃ at 1.3 Å, Ag₂ at 2.1 Å", "on_the_relaxed_bare_face": "each element's outermost atom lies at a depth of 0.0 Å for S, 0.7 Å for Sb and 1.3 Å for Ag", "note": "The lattice lengths are the unstrained crystal's, and the bare levels the strained film's.", "hse06_gap_eV": 1.48, "r2scan_rvv10_gap_without_spin_orbit_coupling_eV": 1.01, "spin_orbit_coupling_included": true, "bare_ionisation_energy_eV": 6.3, "bare_electron_affinity_eV": 4.82}, "fit": "1 cell of Ag₅SbS₄(010) on 4 of Bi₂Te₃(0001), with [100] along [10-10], in 66.9 Å² and 140 atoms; the film is strained by +2.4% and −2.3% in the plane and +0.3% along its normal", "values": {"valence_offset_eV": -0.73, "conduction_offset_eV": 0.67, "work_of_separation_J_per_m2": 0.24, "shortest_distance_across_A": 3.38, "interface_dipole_eV": 0.28, "alignment": "straddling (type I), with the lower conduction edge in Bi₂Te₃ and the higher valence edge in Bi₂Te₃"}, "standard_errors": {}, "definitions": {"valence_offset_eV": "The film's valence edge less the substrate's.", "conduction_offset_eV": "The film's conduction edge less the substrate's.", "work_of_separation_J_per_m2": "The energy to part the interface into two relaxed slabs, with the film still strained.", "shortest_distance_across_A": "The shortest distance between an atom of the substrate and one of the film.", "interface_dipole_eV": "How far joining raises the film's levels against the substrate's, from where a common vacuum level puts them."}, "search": ["the learned potential PET-MAD, with D3's dispersion, relaxed 32 placings, and has a work of separation of 0.25 J/m² for this one", "Bi₂Te₃ ends, before relaxing and in one cell of its face, in Te, Bi at 1.7 Å", "Ag₅SbS₄ ends, before relaxing and in one cell of its face, in S₂, Sb at 0.8 Å, Ag₃ at 1.3 Å, Ag₂ at 2.1 Å"], "other_endings": [], "bonding": "shortest distance across 3.38 Å (S–Te, the film's atom first); contacts within 1.17 times their covalent radii and 0.7 Å of both atoms' shortest: none", "structure": {"cell_A": [[0.0, 7.609, 0.0], [-8.786, 0.0, 0.0], [0.0, 0.0, 69.12]], "symbols": "Te Bi Te Bi Te Te Bi Te Bi Te Te Bi Te Bi Te Te Bi Te Bi Te Te Bi Te Bi Te Te Bi Te Bi Te Te Bi Te Bi Te Te Bi Te Bi Te Te Bi Te Bi Te Te Bi Te Bi Te Te Bi Te Bi Te Te Bi Te Bi Te S S Sb Ag Ag Ag Ag Ag S S S S Ag Ag Ag Ag Ag Sb S S S S Sb Ag Ag Ag Ag Ag S S S S Ag Ag Ag Ag Ag Sb S S S S Sb Ag Ag Ag Ag Ag S S S S Ag Ag Ag Ag Ag Sb S S S S Sb Ag Ag Ag Ag Ag S S S S Ag Ag Ag Ag Ag Sb S S", "substrate_atoms": 60, "positions_from_the_learned_potential_A": [[-4.39, 0.0, 6.8], [-2.19, 1.27, 8.51], [-4.39, 2.54, 10.58], [-4.39, 0.0, 12.61], [-2.2, 1.27, 14.33], [-4.39, 2.54, 17.34], [-2.2, 3.8, 19.06], [-2.2, 1.27, 21.1], [-4.39, 2.54, 23.14], [-2.2, 3.8, 24.86], [-2.2, 1.27, 27.87], [-4.39, 2.54, 29.59], [-4.42, 7.58, 31.62], [-2.26, 1.24, 33.7], [-4.41, 2.51, 35.46], [-6.58, 3.81, 6.8], [-4.39, 5.08, 8.51], [-6.59, 6.34, 10.58], [-6.59, 3.8, 12.61], [-4.39, 5.07, 14.33], [-6.59, 6.34, 17.34], [-4.39, 7.61, 19.06], [-4.39, 5.07, 21.1], [-6.59, 6.34, 23.14], [-4.39, 7.61, 24.86], [-4.39, 5.07, 27.87], [-6.59, 6.34, 29.59], [-6.58, 3.83, 31.62], [-4.37, 5.04, 33.71], [-6.56, 6.34, 35.33], [-8.78, 0.0, 6.8], [-6.58, 1.27, 8.51], [-8.78, 2.54, 10.58], [-8.79, 0.0, 12.61], [-6.59, 1.27, 14.33], [-8.79, 2.54, 17.34], [-6.59, 3.8, 19.06], [-6.59, 1.27, 21.1], [-8.79, 2.54, 23.14], [-6.59, 3.8, 24.86], [-6.59, 1.27, 27.87], [-0.0, 2.54, 29.59], [-0.01, 0.03, 31.62], [-6.57, 1.25, 33.67], [-0.06, 2.54, 35.27], [-2.19, 3.81, 6.8], [-8.78, 5.08, 8.51], [-2.19, 6.34, 10.58], [-2.2, 3.8, 12.61], [-0.0, 5.07, 14.33], [-2.2, 6.34, 17.34], [-0.0, 7.61, 19.06], [-0.0, 5.07, 21.1], [-2.2, 6.34, 23.14], [-0.0, 7.61, 24.86], [-8.79, 5.07, 27.87], [-2.2, 6.34, 29.59], [-2.18, 3.78, 31.62], [-0.02, 5.1, 33.66], [-2.17, 6.33, 35.46], [-2.74, 0.46, 62.32], [-2.73, 4.46, 62.31], [-4.14, 6.26, 61.58], [-3.58, 2.46, 61.05], [-0.8, 0.04, 60.87], [-0.8, 4.83, 60.85], [-6.89, 1.03, 59.7], [-6.83, 3.96, 59.71], [-0.47, 2.46, 59.64], [-7.82, 6.27, 59.67], [-3.4, 6.27, 59.15], [-4.97, 2.47, 59.03], [-2.29, 3.92, 58.58], [-2.31, 1.01, 58.62], [-4.99, 4.86, 57.71], [-5.01, 0.07, 57.74], [-8.38, 2.48, 57.32], [-8.65, 6.26, 57.26], [-7.16, 4.5, 56.44], [-7.17, 0.44, 56.45], [-2.78, 4.25, 56.05], [-2.76, 0.7, 56.06], [-4.26, 2.46, 55.28], [-3.76, 6.3, 54.94], [-0.69, 3.84, 54.71], [-0.65, 1.03, 54.72], [-6.7, 4.82, 53.91], [-6.62, 0.13, 53.93], [-0.56, 6.25, 53.53], [-7.78, 2.46, 53.37], [-3.38, 2.46, 52.96], [-4.95, 6.24, 52.8], [-2.24, 0.14, 52.4], [-2.3, 4.82, 52.42], [-5.04, 1.01, 51.61], [-5.08, 3.83, 51.62], [-8.15, 6.3, 51.38], [-8.65, 2.46, 51.05], [-7.16, 0.7, 50.26], [-7.17, 4.25, 50.28], [-2.78, 0.44, 49.88], [-2.76, 4.5, 49.89], [-4.26, 6.26, 49.1], [-3.76, 2.5, 48.77], [-0.69, 0.04, 48.53], [-0.65, 4.83, 48.54], [-6.7, 1.01, 47.73], [-6.62, 3.93, 47.76], [-0.56, 2.45, 47.35], [-7.78, 6.26, 47.19], [-3.38, 6.27, 46.79], [-4.95, 2.44, 46.62], [-2.24, 3.94, 46.22], [-2.3, 1.02, 46.24], [-5.04, 4.82, 45.44], [-5.08, 0.03, 45.44], [-8.15, 2.49, 45.21], [-8.65, 6.26, 44.87], [-7.16, 4.5, 44.09], [-7.17, 0.44, 44.1], [-2.78, 4.25, 43.7], [-2.76, 0.7, 43.71], [-4.24, 2.46, 42.88], [-3.96, 6.29, 42.78], [-0.6, 3.88, 42.45], [-0.6, 1.06, 42.45], [-6.61, 4.82, 41.57], [-6.59, 0.1, 41.6], [-0.59, 6.27, 41.21], [-7.73, 2.47, 41.09], [-3.4, 2.46, 40.45], [-4.83, 6.27, 40.44], [-2.4, 0.14, 40.37], [-2.42, 4.8, 40.39], [-5.18, 1.04, 39.26], [-5.15, 3.86, 39.24], [-8.03, 6.27, 39.19], [-8.62, 2.5, 38.75], [-7.23, 0.69, 37.95], [-7.18, 4.27, 37.94]], "relaxed_positions_A": [[-4.39, 0.0, 6.8], [-2.19, 1.27, 8.51], [-4.39, 2.54, 10.58], [-4.39, 0.0, 12.61], [-2.2, 1.27, 14.33], [-4.39, 2.54, 17.34], [-2.2, 3.8, 19.06], [-2.2, 1.27, 21.1], [-4.39, 2.54, 23.14], [-2.2, 3.8, 24.86], [-2.2, 1.27, 27.87], [-4.39, 2.54, 29.59], [-4.41, 7.59, 31.63], [-2.25, 1.25, 33.69], [-4.4, 2.52, 35.45], [-6.58, 3.81, 6.8], [-4.39, 5.08, 8.51], [-6.59, 6.34, 10.58], [-6.59, 3.8, 12.61], [-4.39, 5.07, 14.33], [-6.59, 6.34, 17.34], [-4.39, 7.61, 19.06], [-4.39, 5.07, 21.1], [-6.59, 6.34, 23.14], [-4.39, 7.61, 24.86], [-4.39, 5.07, 27.87], [-6.59, 6.34, 29.59], [-6.58, 3.82, 31.64], [-4.37, 5.04, 33.69], [-6.55, 6.33, 35.32], [-8.78, 0.0, 6.8], [-6.58, 1.27, 8.51], [-8.78, 2.54, 10.58], [-8.79, 0.0, 12.61], [-6.59, 1.27, 14.33], [-8.79, 2.54, 17.34], [-6.59, 3.8, 19.06], [-6.59, 1.27, 21.1], [-8.79, 2.54, 23.14], [-6.59, 3.8, 24.86], [-6.59, 1.27, 27.87], [0.0, 2.54, 29.59], [-0.0, 0.02, 31.64], [-6.57, 1.24, 33.67], [-0.06, 2.53, 35.29], [-2.19, 3.81, 6.8], [-8.78, 5.08, 8.51], [-2.19, 6.34, 10.58], [-2.2, 3.8, 12.61], [0.0, 5.07, 14.33], [-2.2, 6.34, 17.34], [0.0, 7.61, 19.06], [0.0, 5.07, 21.1], [-2.2, 6.34, 23.14], [0.0, 7.61, 24.86], [-8.79, 5.07, 27.87], [-2.2, 6.34, 29.59], [-2.18, 3.78, 31.62], [-0.01, 5.09, 33.65], [-2.19, 6.33, 35.44], [-2.75, 0.47, 62.34], [-2.74, 4.47, 62.34], [-4.15, 6.27, 61.6], [-3.59, 2.46, 61.07], [-0.81, 0.05, 60.89], [-0.81, 4.83, 60.88], [-6.9, 1.03, 59.72], [-6.84, 3.96, 59.73], [-0.48, 2.46, 59.67], [-7.83, 6.28, 59.69], [-3.41, 6.27, 59.18], [-4.98, 2.47, 59.05], [-2.3, 3.92, 58.61], [-2.32, 1.01, 58.64], [-5.0, 4.87, 57.73], [-5.02, 0.07, 57.76], [-8.39, 2.49, 57.34], [-8.66, 6.27, 57.28], [-7.17, 4.51, 56.46], [-7.18, 0.45, 56.48], [-2.79, 4.25, 56.08], [-2.77, 0.7, 56.09], [-4.27, 2.46, 55.3], [-3.77, 6.31, 54.97], [-0.7, 3.85, 54.73], [-0.66, 1.03, 54.74], [-6.71, 4.82, 53.93], [-6.63, 0.13, 53.96], [-0.57, 6.26, 53.55], [-7.79, 2.46, 53.39], [-3.39, 2.47, 52.99], [-4.96, 6.25, 52.82], [-2.25, 0.14, 52.42], [-2.31, 4.83, 52.44], [-5.05, 1.02, 51.64], [-5.09, 3.84, 51.64], [-8.16, 6.3, 51.41], [-8.66, 2.46, 51.07], [-7.17, 0.7, 50.29], [-7.18, 4.25, 50.3], [-2.79, 0.45, 49.9], [-2.77, 4.51, 49.91], [-4.27, 6.27, 49.13], [-3.77, 2.5, 48.79], [-0.7, 0.04, 48.55], [-0.66, 4.84, 48.56], [-6.71, 1.02, 47.76], [-6.63, 3.94, 47.78], [-0.57, 2.45, 47.37], [-7.79, 6.27, 47.21], [-3.39, 6.27, 46.81], [-4.96, 2.44, 46.64], [-2.25, 3.95, 46.25], [-2.31, 1.02, 46.26], [-5.05, 4.82, 45.46], [-5.09, 0.03, 45.46], [-8.16, 2.5, 45.23], [-8.66, 6.27, 44.89], [-7.17, 4.51, 44.11], [-7.18, 0.45, 44.12], [-2.79, 4.25, 43.72], [-2.77, 0.7, 43.73], [-4.24, 2.47, 42.9], [-3.98, 6.29, 42.81], [-0.62, 3.87, 42.46], [-0.62, 1.07, 42.45], [-6.64, 4.82, 41.53], [-6.63, 0.11, 41.57], [-0.59, 6.27, 41.21], [-7.74, 2.47, 41.12], [-3.4, 2.46, 40.5], [-4.82, 6.27, 40.47], [-2.4, 0.14, 40.4], [-2.42, 4.79, 40.41], [-5.16, 1.05, 39.26], [-5.13, 3.84, 39.25], [-7.98, 6.27, 39.2], [-8.62, 2.5, 38.74], [-7.22, 0.68, 37.99], [-7.17, 4.27, 37.98]], "largest_force_eV_per_A": 0.039}, "notes_on_the_results": {"warnings": ["Spin–orbit coupling may close or invert Bi₂Te₃'s gap, so its edges may be out by a few tenths of an eV.", "The comparison with measurements had no search of the whole zone, and took every spin–orbit shift from r²SCAN, so it doesn't test how the edges of Bi₂Te₃ are found here."]}, "run_times": ["structure search with the learned potential PET-MAD and D3 (140 atoms): 211 s on 16 vCPUs (AMD EPYC).", "r²SCAN+rVV10 potentials and edges of a bulk crystal in our DFT code, 2 runs (5 to 20 atoms): 7 to 12 s each on 16 vCPUs (AMD EPYC).", "HSE06 band edges of a bulk crystal in our DFT code (5 atoms): 10 s on 16 vCPUs (AMD EPYC).", "HSE06 band edges of a bulk crystal in our DFT code (20 atoms): 11 s on 60 vCPUs (AMD EPYC).", "r²SCAN+rVV10 relaxation of a slab in our DFT code, 3 runs (60 to 140 atoms): 50 to 542 s each on 16 vCPUs (AMD EPYC, Intel Xeon).", "r²SCAN+rVV10 single point of a slab in our DFT code (140 atoms): 228 s on 60 vCPUs (AMD EPYC).", "r²SCAN+rVV10 single point of a slab in our DFT code, 2 runs (60 to 80 atoms): 119 to 125 s each on 16 vCPUs (AMD EPYC).", "HSE06 band edges of Bi₂Te₃, at listed points and over the zone, in our DFT code (5 atoms): 14 s on 16 vCPUs (AMD EPYC).", "HSE06 band edges of Bi₂Te₃ over the zone, without and with spin–orbit coupling, each started from r²SCAN, in our DFT code (5 atoms): 174 s on 16 vCPUs (Intel Xeon).", "HSE06 band edges of Ag₅SbS₄, at listed points and over the zone, in our DFT code (20 atoms): 28 s on 16 vCPUs (AMD EPYC)."]}